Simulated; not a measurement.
{"series": "A film of ZrO₂, 8 cation planes thick, at the polar bulk's lattice, between W(110) electrodes", "what_changes": "the film's phase, on a face of the fluorite's cube", "about": "These values are gathered from the members' own records, and the series may have further members that aren't given here. A pair of members is compared in the methods that have both. The methods disagree on it if two put it in opposite orders, each by more than any stated margin, and it's otherwise too close to tell if one is within that margin. Signs are counted likewise. A percentage is null where the mean size is within the margin. Agreement between methods doesn't show that they're right.", "quantities": [{"quantity": "the mean of the two faces' electron barriers, with HSE06's band edges, in eV", "methods_and_checks": ["Each is a shorted, periodic stack at 0 K, relaxed in r²SCAN+rVV10 in VASP from one domain, with interfaces that the learned potential PET-MAD proposed. The other methods are single points on that structure. The electrodes are strained onto the film, by amounts and in cells that can differ between members. An alloy is one ordered arrangement. A stack with an electrode of pure Fe, Co or Ni has collinear spin, and any other has no spin, even if it's magnetic. A barrier is the distance from the Fermi level to the film's band edge, extrapolated to its outermost cations along the straight line of the electrostatic potential at its middle's atoms, whose slope is the field. In a polar (001) fluorite that line is fitted with a tail from each face, which falls to 31% a plane, so its field is the one that the middle would have without the faces' distortions. The values with HSE06's edges are r²SCAN+rVV10's, moved by HSE06's shift of the edge in the film's bulk, so for one bulk their changes are r²SCAN+rVV10's own. These ideal interfaces miss our marks against measured ones, which are rough, oxidised and full of defects. Our 52 barriers with HSE06's edges are a mean of 0.6 eV (28%) off, counting three that we couldn't calculate as wholly wrong, and their changes between electrodes 0.47 eV (94%), with 71% of signs right. In GaN the Fermi level always came out too near the valence band, by up to 1.2 eV. In our own tests, HSE06 in the whole stack differed from its edges alone by a mean of 0.15 eV, and by up to 0.7 (25%). An electrode twice as thick moved two stacks' barriers by up to 0.07 eV (3%), and Quantum ESPRESSO matched VASP's PBEsol barriers to a mean of 0.01 eV (under 1%). Faces of nearly the same energy can have very different barriers, and the search can miss a lower one. Between HfO₂, Hf₀.₅Zr₀.₅O₂ and ZrO₂ on one electrode, beyond the usual shift between those films, 30% of the barriers differed by over 0.25 eV (14% of their mean), and the worst by 2.5 eV, which can reverse the change on switching. So such a difference may come from the face that was found, and not from the film or electrode."], "members": [{"member": "monoclinic (P2₁/c)", "note": "The film is reconstructed at a face, which can move a barrier by several tenths of an eV.", "HSE06's edges on r²SCAN+rVV10's line-up": 1.28}, {"member": "polar (Pca2₁)", "HSE06's edges on r²SCAN+rVV10's line-up": 2.16}, {"member": "tetragonal (P4₂/nmc)", "HSE06's edges on r²SCAN+rVV10's line-up": 1.33}]}, {"quantity": "the mean of the two faces' electron barriers, in eV", "methods_and_checks": ["Each is a shorted, periodic stack at 0 K, relaxed in r²SCAN+rVV10 in VASP from one domain, with interfaces that the learned potential PET-MAD proposed. The other methods are single points on that structure. The electrodes are strained onto the film, by amounts and in cells that can differ between members. An alloy is one ordered arrangement. A stack with an electrode of pure Fe, Co or Ni has collinear spin, and any other has no spin, even if it's magnetic. A barrier is the distance from the Fermi level to the film's band edge, extrapolated to its outermost cations along the straight line of the electrostatic potential at its middle's atoms, whose slope is the field. In a polar (001) fluorite that line is fitted with a tail from each face, which falls to 31% a plane, so its field is the one that the middle would have without the faces' distortions. These ideal interfaces miss our marks against measured ones, which are rough, oxidised and full of defects. Our 52 barriers with HSE06's edges are a mean of 0.6 eV (28%) off, counting three that we couldn't calculate as wholly wrong, and their changes between electrodes 0.47 eV (94%), with 71% of signs right. In GaN the Fermi level always came out too near the valence band, by up to 1.2 eV. In our own tests, HSE06 in the whole stack differed from its edges alone by a mean of 0.15 eV, and by up to 0.7 (25%). An electrode twice as thick moved two stacks' barriers by up to 0.07 eV (3%), and Quantum ESPRESSO matched VASP's PBEsol barriers to a mean of 0.01 eV (under 1%). Faces of nearly the same energy can have very different barriers, and the search can miss a lower one. Between HfO₂, Hf₀.₅Zr₀.₅O₂ and ZrO₂ on one electrode, beyond the usual shift between those films, 30% of the barriers differed by over 0.25 eV (14% of their mean), and the worst by 2.5 eV, which can reverse the change on switching. So such a difference may come from the face that was found, and not from the film or electrode."], "members": [{"member": "monoclinic (P2₁/c)", "note": "The film is reconstructed at a face, which can move a barrier by several tenths of an eV.", "r²SCAN+rVV10": 0.89, "PBEsol": 0.67, "LDA": 0.62, "RPBE": 0.75, "TASK": 1.22}, {"member": "polar (Pca2₁)", "r²SCAN+rVV10": 1.75, "PBEsol": 1.48, "LDA": 1.43, "RPBE": 1.54, "TASK": 2.08}, {"member": "tetragonal (P4₂/nmc)", "r²SCAN+rVV10": 0.91, "PBEsol": 0.7, "LDA": 0.65, "RPBE": 0.75, "TASK": 1.13}], "agreement": {"margin": 0.05, "all methods": {"on_each_member's_sign": {"agree": 3, "disagree": 0}, "on_each_pair's_order": {"agree": 2, "disagree": 0, "too_close_to_tell": 1}}, "PBEsol against r²SCAN+rVV10": {"on_each_member's_sign": {"agree": 3, "disagree": 0}, "on_each_pair's_order": {"agree": 2, "disagree": 0, "too_close_to_tell": 1}, "mean_difference": -0.233, "mean_absolute_difference_as_percent_of_the_mean_size": 19.7, "mean_absolute_difference_in_changes_between_members_as_percent_of_their_mean_size": 7.0}, "LDA against r²SCAN+rVV10": {"on_each_member's_sign": {"agree": 3, "disagree": 0}, "on_each_pair's_order": {"agree": 2, "disagree": 0, "too_close_to_tell": 1}, "mean_difference": -0.283, "mean_absolute_difference_as_percent_of_the_mean_size": 23.9, "mean_absolute_difference_in_changes_between_members_as_percent_of_their_mean_size": 7.0}, "RPBE against r²SCAN+rVV10": {"on_each_member's_sign": {"agree": 3, "disagree": 0}, "on_each_pair's_order": {"agree": 2, "disagree": 0, "too_close_to_tell": 1}, "mean_difference": -0.17, "mean_absolute_difference_as_percent_of_the_mean_size": 14.4, "mean_absolute_difference_in_changes_between_members_as_percent_of_their_mean_size": 8.1}, "TASK against r²SCAN+rVV10": {"on_each_member's_sign": {"agree": 3, "disagree": 0}, "on_each_pair's_order": {"agree": 2, "disagree": 0, "too_close_to_tell": 1}, "mean_difference": 0.293, "mean_absolute_difference_as_percent_of_the_mean_size": 24.8, "mean_absolute_difference_in_changes_between_members_as_percent_of_their_mean_size": 12.8}}}, {"quantity": "the energy over the polar capacitor's, in meV per formula unit", "methods_and_checks": ["Each is a shorted, periodic stack at 0 K, relaxed in r²SCAN+rVV10 in VASP from one domain, with interfaces that the learned potential PET-MAD proposed. The other methods are single points on that structure. The electrodes are strained onto the film, by amounts and in cells that can differ between members. An alloy is one ordered arrangement. A stack with an electrode of pure Fe, Co or Ni has collinear spin, and any other has no spin, even if it's magnetic. These energies have no measured values to be checked against. Faces of nearly the same energy can have very different barriers, and the search can miss a lower one. Between HfO₂, Hf₀.₅Zr₀.₅O₂ and ZrO₂ on one electrode, beyond the usual shift between those films, 30% of the barriers differed by over 0.25 eV (14% of their mean), and the worst by 2.5 eV, which can reverse the change on switching. So such a difference may come from the face that was found, and not from the film or electrode."], "members": [{"member": "monoclinic (P2₁/c)", "note": "The film is reconstructed at a face, which can move a barrier by several tenths of an eV.", "r²SCAN+rVV10": -6.73, "PBEsol": -19.19, "LDA": -9.18, "RPBE": -48.33}, {"member": "tetragonal (P4₂/nmc)", "r²SCAN+rVV10": 45.39, "PBEsol": 43.88, "LDA": 35.18, "RPBE": 65.89}], "agreement": {"margin": 3.0, "all methods": {"on_each_member's_sign": {"agree": 2, "disagree": 0}, "on_each_pair's_order": {"agree": 1, "disagree": 0}}, "PBEsol against r²SCAN+rVV10": {"on_each_member's_sign": {"agree": 2, "disagree": 0}, "on_each_pair's_order": {"agree": 1, "disagree": 0}, "mean_difference": -6.98, "mean_absolute_difference_as_percent_of_the_mean_size": 26.8, "mean_absolute_difference_in_changes_between_members_as_percent_of_their_mean_size": 21.0}, "LDA against r²SCAN+rVV10": {"on_each_member's_sign": {"agree": 2, "disagree": 0}, "on_each_pair's_order": {"agree": 1, "disagree": 0}, "mean_difference": -6.33, "mean_absolute_difference_as_percent_of_the_mean_size": 24.3, "mean_absolute_difference_in_changes_between_members_as_percent_of_their_mean_size": 14.9}, "RPBE against r²SCAN+rVV10": {"on_each_member's_sign": {"agree": 2, "disagree": 0}, "on_each_pair's_order": {"agree": 1, "disagree": 0}, "mean_difference": -10.5, "mean_absolute_difference_as_percent_of_the_mean_size": 119.1, "mean_absolute_difference_in_changes_between_members_as_percent_of_their_mean_size": 119.1}}}]}